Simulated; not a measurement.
{"series": "Wet etching by HF₂⁻, with 3 further water molecules: Si(OH)₂R–OSiH₃", "what_changes": "the group R on the centre", "about": "These values are gathered from the members' own records, and the series may have further members that aren't given here. A pair of members is compared in the methods that have both. The methods disagree on it if two put it in opposite orders, each by more than any stated margin, and it's otherwise too close to tell if one is within that margin. Signs are counted likewise. A percentage is null where the mean size is within the margin. Agreement between methods doesn't show that they're right.", "quantities": [{"quantity": "the free-energy barrier at 25 °C, in kJ/mol, as the largest rise from the separate reactants, their complex or an intermediate", "methods_and_checks": ["Each cluster is a free molecule, whose name gives the bond that breaks after a dash, or as atoms 1 and 2 of its SMILES, and one step's rate isn't a film's etch rate. The functionals' values are def2-TZVPD single points by PySCF 2.15.1, in SMD water unless another continuum is named, on B3LYP-D4's structures, which a learned potential proposed, and with B3LYP-D4's vibrations. Any CCSD(T) is Psi4 1.11's DLPNO, with MP2's correction to the basis limit and ωB97M-V's solvation. The separate reactants are the cluster alone, and the etchant with its waters, each at 1 mol/L but for water, which is pure. Every method's barrier is along the path whose top is the lowest found by ωB97M-V, though it may start from a minimum beside that path, and every method's highest free energy is on that same path, which needn't be the lowest by the other methods. These calculations missed their check against measurements. ωB97M-V's barriers are 13 kJ/mol (17%) off on average for molecules in water, and order 49 of 53 clearly different pairs rightly, but its differences are about as far off as the measured ones are large. Against films' etch rates it's 27 kJ/mol (30%) off for Si, Ge and their compounds, and 44 (54%) too low for metals' oxides. It orders only 24 of 35 clear pairs of films rightly, and wrongly makes nitride faster than silica in dilute HF, and Ge slower than Si in H₂O₂."], "members": [{"member": "Si(CH₃)(OH)₂–OSiH₃", "note": "Associative.", "ωB97M-V": 67.6, "PBE0-D3(BJ)": 68.6, "r²SCAN-D4": 55.1, "LC-ωPBE-D3(BJ)": 74.9, "CCSD(T)": 79.6, "ωB97M-V in C-PCM": 64.0}, {"member": "Si(C₂H₅)(OH)₂–OSiH₃", "note": "Associative. Its record lists a doubt.", "ωB97M-V": 70.8, "PBE0-D3(BJ)": 74.7, "r²SCAN-D4": 62.7, "LC-ωPBE-D3(BJ)": 80.5, "ωB97M-V in C-PCM": 67.7}, {"member": "Si(C₃H₇)(OH)₂–OSiH₃", "note": "Associative. Its record lists a doubt.", "ωB97M-V": 71.9, "PBE0-D3(BJ)": 74.3, "r²SCAN-D4": 61.4, "LC-ωPBE-D3(BJ)": 81.2, "ωB97M-V in C-PCM": 68.1}, {"member": "Si(CH(CH₃)₂)(OH)₂–OSiH₃", "note": "Associative.", "ωB97M-V": 72.1, "PBE0-D3(BJ)": 74.8, "r²SCAN-D4": 61.3, "LC-ωPBE-D3(BJ)": 82.2, "ωB97M-V in C-PCM": 68.1}, {"member": "Si(C(CH₃)₃)(OH)₂–OSiH₃", "note": "Associative.", "ωB97M-V": 80.6, "PBE0-D3(BJ)": 84.3, "r²SCAN-D4": 72.5, "LC-ωPBE-D3(BJ)": 90.0, "ωB97M-V in C-PCM": 74.1}, {"member": "Si(CH=CH₂)(OH)₂–OSiH₃", "note": "Associative.", "ωB97M-V": 59.2, "PBE0-D3(BJ)": 60.0, "r²SCAN-D4": 48.2, "LC-ωPBE-D3(BJ)": 67.1, "ωB97M-V in C-PCM": 59.2}, {"member": "Si(C₆H₅)(OH)₂–OSiH₃", "note": "Associative.", "ωB97M-V": 54.1, "PBE0-D3(BJ)": 57.2, "r²SCAN-D4": 46.2, "LC-ωPBE-D3(BJ)": 59.1, "ωB97M-V in C-PCM": 56.0}, {"member": "Si(CF₃)(OH)₂–OSiH₃", "note": "Associative. Its record lists a doubt.", "ωB97M-V": 32.1, "PBE0-D3(BJ)": 31.6, "r²SCAN-D4": 30.6, "LC-ωPBE-D3(BJ)": 35.4, "ωB97M-V in C-PCM": 32.2}, {"member": "Si(CH₂CH₂CF₃)(OH)₂–OSiH₃", "note": "Associative.", "ωB97M-V": 61.9, "PBE0-D3(BJ)": 69.0, "r²SCAN-D4": 61.0, "LC-ωPBE-D3(BJ)": 71.2, "ωB97M-V in C-PCM": 61.4}, {"member": "Si(CH₂Cl)(OH)₂–OSiH₃", "note": "Associative.", "ωB97M-V": 61.7, "PBE0-D3(BJ)": 66.0, "r²SCAN-D4": 55.5, "LC-ωPBE-D3(BJ)": 71.4, "ωB97M-V in C-PCM": 58.3}, {"member": "Si(CH₂OH)(OH)₂–OSiH₃", "note": "Associative.", "ωB97M-V": 50.8, "PBE0-D3(BJ)": 52.2, "r²SCAN-D4": 40.1, "LC-ωPBE-D3(BJ)": 58.7, "ωB97M-V in C-PCM": 44.2}, {"member": "Si(CH₂NH₂)(OH)₂–OSiH₃", "note": "Associative.", "ωB97M-V": 48.9, "PBE0-D3(BJ)": 46.3, "r²SCAN-D4": 45.5, "LC-ωPBE-D3(BJ)": 50.0, "ωB97M-V in C-PCM": 43.3}, {"member": "Si((CH₂)₃NH₂)(OH)₂–OSiH₃", "note": "Associative.", "ωB97M-V": 52.8, "PBE0-D3(BJ)": 54.4, "r²SCAN-D4": 53.2, "LC-ωPBE-D3(BJ)": 60.5, "ωB97M-V in C-PCM": 51.9}, {"member": "Si(CH₂SiH₃)(OH)₂–OSiH₃", "note": "Associative.", "ωB97M-V": 63.9, "PBE0-D3(BJ)": 68.8, "r²SCAN-D4": 58.2, "LC-ωPBE-D3(BJ)": 74.0, "ωB97M-V in C-PCM": 61.1}], "agreement": {"margin": 4.0, "all methods": {"on_each_member's_sign": {"agree": 14, "disagree": 0}, "on_each_pair's_order": {"agree": 61, "disagree": 4, "too_close_to_tell": 26}}, "PBE0-D3(BJ) against ωB97M-V": {"on_each_member's_sign": {"agree": 14, "disagree": 0}, "on_each_pair's_order": {"agree": 73, "disagree": 0, "too_close_to_tell": 18}, "mean_difference": 2.41, "mean_absolute_difference_as_percent_of_the_mean_size": 4.7, "mean_absolute_difference_in_changes_between_members_as_percent_of_their_mean_size": 19.8}, "r²SCAN-D4 against ωB97M-V": {"on_each_member's_sign": {"agree": 14, "disagree": 0}, "on_each_pair's_order": {"agree": 63, "disagree": 2, "too_close_to_tell": 26}, "mean_difference": -6.92, "mean_absolute_difference_as_percent_of_the_mean_size": 11.5, "mean_absolute_difference_in_changes_between_members_as_percent_of_their_mean_size": 34.6}, "LC-ωPBE-D3(BJ) against ωB97M-V": {"on_each_member's_sign": {"agree": 14, "disagree": 0}, "on_each_pair's_order": {"agree": 74, "disagree": 0, "too_close_to_tell": 17}, "mean_difference": 7.7, "mean_absolute_difference_as_percent_of_the_mean_size": 12.7, "mean_absolute_difference_in_changes_between_members_as_percent_of_their_mean_size": 20.6}, "ωB97M-V in C-PCM against ωB97M-V": {"on_each_member's_sign": {"agree": 14, "disagree": 0}, "on_each_pair's_order": {"agree": 72, "disagree": 0, "too_close_to_tell": 19}, "mean_difference": -2.77, "mean_absolute_difference_as_percent_of_the_mean_size": 5.0, "mean_absolute_difference_in_changes_between_members_as_percent_of_their_mean_size": 21.4}}}, {"quantity": "the path's highest free energy above the separate reactants at 25 °C, in kJ/mol", "methods_and_checks": ["Each cluster is a free molecule, whose name gives the bond that breaks after a dash, or as atoms 1 and 2 of its SMILES, and one step's rate isn't a film's etch rate. The functionals' values are def2-TZVPD single points by PySCF 2.15.1, in SMD water unless another continuum is named, on B3LYP-D4's structures, which a learned potential proposed, and with B3LYP-D4's vibrations. Any CCSD(T) is Psi4 1.11's DLPNO, with MP2's correction to the basis limit and ωB97M-V's solvation. The separate reactants are the cluster alone, and the etchant with its waters, each at 1 mol/L but for water, which is pure. Every method's barrier is along the path whose top is the lowest found by ωB97M-V, though it may start from a minimum beside that path, and every method's highest free energy is on that same path, which needn't be the lowest by the other methods. These calculations missed their check against measurements. ωB97M-V's barriers are 13 kJ/mol (17%) off on average for molecules in water, and order 49 of 53 clearly different pairs rightly, but its differences are about as far off as the measured ones are large. Against films' etch rates it's 27 kJ/mol (30%) off for Si, Ge and their compounds, and 44 (54%) too low for metals' oxides. It orders only 24 of 35 clear pairs of films rightly, and wrongly makes nitride faster than silica in dilute HF, and Ge slower than Si in H₂O₂."], "members": [{"member": "Si(CH₃)(OH)₂–OSiH₃", "ωB97M-V": 67.6, "PBE0-D3(BJ)": 68.6, "r²SCAN-D4": 55.1, "LC-ωPBE-D3(BJ)": 74.9, "CCSD(T)": 79.6, "ωB97M-V in C-PCM": 64.0}, {"member": "Si(C₂H₅)(OH)₂–OSiH₃", "ωB97M-V": 70.8, "PBE0-D3(BJ)": 74.7, "r²SCAN-D4": 62.7, "LC-ωPBE-D3(BJ)": 80.5, "ωB97M-V in C-PCM": 67.7}, {"member": "Si(C₃H₇)(OH)₂–OSiH₃", "ωB97M-V": 71.9, "PBE0-D3(BJ)": 74.3, "r²SCAN-D4": 61.4, "LC-ωPBE-D3(BJ)": 81.2, "ωB97M-V in C-PCM": 68.1}, {"member": "Si(CH(CH₃)₂)(OH)₂–OSiH₃", "ωB97M-V": 72.1, "PBE0-D3(BJ)": 74.8, "r²SCAN-D4": 61.3, "LC-ωPBE-D3(BJ)": 82.2, "ωB97M-V in C-PCM": 68.1}, {"member": "Si(C(CH₃)₃)(OH)₂–OSiH₃", "ωB97M-V": 80.6, "PBE0-D3(BJ)": 84.3, "r²SCAN-D4": 72.5, "LC-ωPBE-D3(BJ)": 90.0, "ωB97M-V in C-PCM": 74.1}, {"member": "Si(CH=CH₂)(OH)₂–OSiH₃", "ωB97M-V": 59.2, "PBE0-D3(BJ)": 60.0, "r²SCAN-D4": 48.2, "LC-ωPBE-D3(BJ)": 67.1, "ωB97M-V in C-PCM": 59.2}, {"member": "Si(C₆H₅)(OH)₂–OSiH₃", "ωB97M-V": 54.1, "PBE0-D3(BJ)": 57.2, "r²SCAN-D4": 46.2, "LC-ωPBE-D3(BJ)": 59.1, "ωB97M-V in C-PCM": 56.0}, {"member": "Si(CF₃)(OH)₂–OSiH₃", "ωB97M-V": 23.4, "PBE0-D3(BJ)": 29.2, "r²SCAN-D4": 16.2, "LC-ωPBE-D3(BJ)": 35.4, "ωB97M-V in C-PCM": 23.8}, {"member": "Si(CH₂CH₂CF₃)(OH)₂–OSiH₃", "ωB97M-V": 61.9, "PBE0-D3(BJ)": 69.0, "r²SCAN-D4": 61.0, "LC-ωPBE-D3(BJ)": 71.2, "ωB97M-V in C-PCM": 61.4}, {"member": "Si(CH₂Cl)(OH)₂–OSiH₃", "ωB97M-V": 61.7, "PBE0-D3(BJ)": 66.0, "r²SCAN-D4": 55.5, "LC-ωPBE-D3(BJ)": 71.4, "ωB97M-V in C-PCM": 58.3}, {"member": "Si(CH₂OH)(OH)₂–OSiH₃", "ωB97M-V": 50.8, "PBE0-D3(BJ)": 52.2, "r²SCAN-D4": 40.1, "LC-ωPBE-D3(BJ)": 58.7, "ωB97M-V in C-PCM": 44.2}, {"member": "Si(CH₂NH₂)(OH)₂–OSiH₃", "ωB97M-V": 35.6, "PBE0-D3(BJ)": 28.3, "r²SCAN-D4": 17.3, "LC-ωPBE-D3(BJ)": 39.7, "ωB97M-V in C-PCM": 35.0}, {"member": "Si((CH₂)₃NH₂)(OH)₂–OSiH₃", "ωB97M-V": 52.8, "PBE0-D3(BJ)": 54.4, "r²SCAN-D4": 44.1, "LC-ωPBE-D3(BJ)": 60.5, "ωB97M-V in C-PCM": 51.9}, {"member": "Si(CH₂SiH₃)(OH)₂–OSiH₃", "ωB97M-V": 63.9, "PBE0-D3(BJ)": 68.8, "r²SCAN-D4": 58.2, "LC-ωPBE-D3(BJ)": 74.0, "ωB97M-V in C-PCM": 61.1}], "agreement": {"margin": 4.0, "all methods": {"on_each_member's_sign": {"agree": 14, "disagree": 0}, "on_each_pair's_order": {"agree": 67, "disagree": 1, "too_close_to_tell": 23}}, "PBE0-D3(BJ) against ωB97M-V": {"on_each_member's_sign": {"agree": 14, "disagree": 0}, "on_each_pair's_order": {"agree": 74, "disagree": 0, "too_close_to_tell": 17}, "mean_difference": 2.53, "mean_absolute_difference_as_percent_of_the_mean_size": 6.1, "mean_absolute_difference_in_changes_between_members_as_percent_of_their_mean_size": 20.3}, "r²SCAN-D4 against ωB97M-V": {"on_each_member's_sign": {"agree": 14, "disagree": 0}, "on_each_pair's_order": {"agree": 69, "disagree": 1, "too_close_to_tell": 21}, "mean_difference": -9.04, "mean_absolute_difference_as_percent_of_the_mean_size": 15.3, "mean_absolute_difference_in_changes_between_members_as_percent_of_their_mean_size": 25.4}, "LC-ωPBE-D3(BJ) against ωB97M-V": {"on_each_member's_sign": {"agree": 14, "disagree": 0}, "on_each_pair's_order": {"agree": 76, "disagree": 0, "too_close_to_tell": 15}, "mean_difference": 8.54, "mean_absolute_difference_as_percent_of_the_mean_size": 14.5, "mean_absolute_difference_in_changes_between_members_as_percent_of_their_mean_size": 13.7}, "ωB97M-V in C-PCM against ωB97M-V": {"on_each_member's_sign": {"agree": 14, "disagree": 0}, "on_each_pair's_order": {"agree": 74, "disagree": 0, "too_close_to_tell": 17}, "mean_difference": -2.39, "mean_absolute_difference_as_percent_of_the_mean_size": 4.6, "mean_absolute_difference_in_changes_between_members_as_percent_of_their_mean_size": 17.4}}}]}